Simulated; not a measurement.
{"material": "P6/mmm TaB₂(10-12) on Fm-3m CaO(100)", "family": "metals on semiconductors and insulators", "design": {"substrate": "CaO", "film": "TaB2", "fit": 1}, "method": "One abrupt interface between two stoichiometric slabs in vacuum, at 0 K, with the film strained to the substrate. Indices are on the axes of each space group's standard setting. Each crystal was relaxed beforehand in r²SCAN+rVV10 in VASP. The learned potential PET-MAD ranked its faces and endings, and with D3 chose the arrangement, and but for magnetic metals and some other magnets set the film's thinning and inner displacements and each slab's far face, which DFT holds as they are. r²SCAN+rVV10 in our DFT code (PAW, 480 eV, dipole correction) relaxed up to 6 Å on each side of the interface, and the same atoms of each slab alone, for up to three pairs of endings. The values are those of the pair with the highest work of separation less the cost of its two cuts, which is the potential's less what the bare slabs gain in DFT. Band edges are those of the unstrained bulk crystals in HSE06, plus any spin–orbit shift from r²SCAN in VASP, lined up by the atoms' potentials in each slab's middle, and followed to the interface along any field there.", "check_against_measurements": {"summary": "The barriers were compared with published measurements on 249 pairs, whatever face was measured and with a pair's two barriers related by its measured gap, and were 0.45 eV off for electrons and 0.53 for holes (root mean square), with the largest misses on wide gaps. Their differences between two substrates under one metal beat predicting none, though for electrons only narrowly without the gaps of over 5 eV, but those between two metals on one substrate didn't: they were 0.44 eV off against 0.38, though 70% of those measured at 0.2 eV or more had the right sign. The works were compared with those of 62 pairs, mostly from liquid drops on ceramics or glass and then raised by 28% (the median by which the solid metals' calculated surface energies exceed their liquids' measured surface tensions), and were 0.76 J/m² too high on average, most of all on nitrides, SiC and diamond, and their differences were worse than predicting none (1.04 against 0.54 J/m²). The dipole is unchecked. Where two metals' barriers were calculated to differ by 0.65 eV or more, the measured difference was typically a third of that, so a ranking of metals is the calculation's, and may not hold in real contacts. The 25 electron barriers that were calculated at 0.6 eV or less, with 1.5 eV or more for holes, were 0.5 eV too low on average. About a fifth of the library was added after this comparison: most of its magnets, ordered alloys and semimetals, every crystal of over 24 atoms, and those with Pr, Nd or a noble gas. Eleven electron barriers with those metals, seven of them Cr's, were then 0.77 eV off, or 0.43 without Cr on BN, which was 2.2 eV too low. Three more were stopped unfinished.", "properties": {"electron barrier": {"bar": "missed, with an error in a change of substrate of 0.63 eV, against a bar of 0.40 and 1.31 for predicting no change", "least_change_taken_as_resolved": "0.65 eV"}, "hole barrier": {"bar": "missed, with an error in a change of substrate of 0.80 eV, against a bar of 0.40 and 1.71 for predicting no change", "least_change_taken_as_resolved": "0.8 eV"}}, "failed": {"a barrier's change between two metals on one substrate": "an error of 0.44 eV, against a bar of 0.40 and 0.38 for predicting no change", "work of separation": "an error in a change of 1.04 J/m², against a bar of 0.45 and 0.54 for predicting no change"}}, "known_limit": "Against measurements of liquid metals on crystals with a gap, this method's works of separation did worse than predicting no change. They are those of ideal, clean faces, and can be many times the measured ones, above all on diamond, SiC and nitrides. Our DFT code often warns that a k-mesh, which is shifted off Γ, lacks the crystal's symmetry. For 107 bulk crystals with that warning, the HSE06 gaps were within 0.1 eV of VASP's. Its effect on the slabs is untested.", "warnings": ["Nothing tests how far the two crystals would react in time, or whether this interface could be grown. Other faces, endings or oxygen contents can give very different values."], "caution": "Some of these results are doubtful; see the notes after them.", "substrate": {"formula": "CaO", "space_group": "Fm-3m", "lattice_lengths_A": [4.793, 4.793, 4.793], "face": "(100)", "cells_in_the_ending": 1, "outer_planes_before_relaxing": "CaO, CaO at 2.4 Å", "on_the_relaxed_bare_face": "each element's outermost atom lies at a depth of 0.0 Å for Ca and 0.0 Å for O", "hse06_gap_eV": 5.31, "r2scan_rvv10_gap_without_spin_orbit_coupling_eV": 4.16, "spin_orbit_coupling_included": false, "bare_ionisation_energy_eV": 5.2, "bare_electron_affinity_eV": -0.12}, "film": {"formula": "TaB2", "space_group": "P6/mmm", "lattice_lengths_A": [3.082, 3.082, 3.31], "face": "(10-12)", "cells_in_the_ending": 1, "outer_planes_before_relaxing": "Ta, B at 0.5 Å, B at 0.9 Å, Ta at 1.4 Å", "on_the_relaxed_bare_face": "each element's outermost atom lies at a depth of 0.0 Å for Ta and 0.1 Å for B", "note": "The lattice lengths are the unstrained crystal's, and the bare levels the strained film's.", "bare_work_function_eV": 4.16}, "fit": "5 cells of TaB₂(10-12) on 8 of CaO(100), with [4-2-2-3] along [011], in 91.9 Å² and 248 atoms; the film is strained by −1.6% and −3.5% in the plane and +1.2% along its normal", "values": {"electron_barrier_eV": 1.16, "hole_barrier_eV": 4.15, "work_of_separation_J_per_m2": 1.34, "shortest_distance_across_A": 2.11, "interface_dipole_eV": 3.11}, "standard_errors": {}, "definitions": {"electron_barrier_eV": "The substrate's conduction edge less the Fermi level.", "hole_barrier_eV": "The Fermi level less the substrate's valence edge.", "work_of_separation_J_per_m2": "The energy to part the interface into two relaxed slabs, with the film still strained.", "shortest_distance_across_A": "The shortest distance between an atom of the substrate and one of the film.", "interface_dipole_eV": "How far joining raises the film's levels against the substrate's, from where a common vacuum level puts them."}, "search": ["the learned potential PET-MAD, with D3's dispersion, relaxed 32 placings of 2 pairs of endings, and has a work of separation of 1.53 J/m² for this one", "CaO ends, before relaxing and in one cell of its face, in CaO, CaO at 2.4 Å", "TaB₂ ends, before relaxing and in one cell of its face, in Ta, B at 0.5 Å, B at 0.9 Å, Ta at 1.4 Å"], "other_endings": ["in the same DFT with TaB₂ ending in B, B at 0.5 Å, Ta at 0.9 Å, B at 1.4 Å, which ranks 0.53 J/m² behind: electron barrier 3.18 eV, hole barrier 2.13 eV, dipole +1.99 eV and work of separation 0.84 J/m², with a bare work function of 5.05 eV for TaB₂ and B–O nearest across (its joined cell's furthest atom, of O, moved 0.69 Å)"], "bonding": "shortest distance across 2.11 Å (Ta–O, the film's atom first); contacts within 1.17 times their covalent radii and 0.7 Å of both atoms' shortest: Ta–O 6.5 per nm² at 2.11–2.45 Å, B–Ca 4.4 per nm² at 2.63–3.00 Å, Ta–Ca 3.3 per nm² at 2.93–3.79 Å", "structure": {"cell_A": [[6.778, 0.0, 0.0], [0.0, 13.557, 0.0], [0.0, 0.0, 43.2]], "symbols": "Ca O Ca O Ca O Ca O Ca O Ca O Ca O Ca O Ca O Ca O Ca O Ca O Ca O Ca O Ca O Ca O Ca O Ca O Ca O Ca O Ca O Ca O Ca O Ca O Ca O Ca O Ca O Ca O Ca O Ca O Ca O Ca O Ca O Ca O Ca O Ca O Ca O Ca O Ca O Ca O Ca O Ca O Ca O Ca O Ca O Ca O Ca O Ca O Ca O Ca O Ca O Ca O Ca O Ca O Ca O Ca O Ca O Ca O Ca O Ca O Ca O Ca O Ca O Ca O B B Ta B B Ta B B Ta B B Ta B B Ta B B Ta B B Ta B B Ta B B Ta B B Ta B B Ta B B Ta B B Ta B B Ta B B Ta B B Ta B B Ta B B Ta B B Ta B B Ta B B Ta B B Ta B B Ta B B Ta B B Ta B B Ta B B Ta B B Ta B B Ta B B Ta B B Ta B B Ta B B Ta B B Ta B B Ta B B Ta B B Ta B B Ta B B Ta B B Ta", "substrate_atoms": 128, "positions_from_the_learned_potential_A": [[1.7, 1.69, 6.68], [6.78, 13.55, 6.71], [0.0, 13.56, 9.04], [1.69, 1.69, 9.05], [1.69, 1.69, 11.43], [0.0, 13.56, 11.43], [0.0, 13.56, 13.83], [1.69, 1.69, 13.83], [1.69, 1.69, 16.23], [0.0, 13.56, 16.23], [-0.0, 13.56, 18.62], [1.69, 1.69, 18.62], [1.71, 1.68, 20.95], [6.77, 0.01, 21.01], [6.74, 13.45, 23.27], [1.36, 1.73, 24.22], [1.7, 5.08, 6.68], [6.78, 3.39, 6.71], [0.0, 3.39, 9.04], [1.69, 5.08, 9.05], [1.69, 5.08, 11.43], [0.0, 3.39, 11.43], [0.0, 3.39, 13.83], [1.69, 5.08, 13.83], [1.69, 5.08, 16.23], [0.0, 3.39, 16.23], [0.0, 3.39, 18.62], [1.69, 5.08, 18.62], [1.68, 5.1, 20.94], [0.08, 3.37, 21.14], [6.54, 3.29, 23.6], [2.14, 5.04, 24.26], [1.7, 8.47, 6.68], [6.78, 6.78, 6.71], [0.0, 6.78, 9.04], [1.69, 8.47, 9.05], [1.69, 8.47, 11.43], [0.0, 6.78, 11.43], [0.0, 6.78, 13.83], [1.69, 8.47, 13.83], [1.69, 8.47, 16.23], [0.0, 6.78, 16.23], [0.0, 6.78, 18.62], [1.69, 8.47, 18.62], [1.66, 8.47, 20.99], [0.01, 6.77, 20.96], [0.1, 6.69, 24.03], [1.63, 8.37, 23.22], [1.7, 11.86, 6.68], [6.78, 10.16, 6.71], [0.0, 10.17, 9.04], [1.69, 11.86, 9.05], [1.69, 11.86, 11.43], [0.0, 10.17, 11.43], [0.0, 10.17, 13.83], [1.69, 11.86, 13.83], [1.69, 11.86, 16.23], [0.0, 10.17, 16.23], [0.0, 10.17, 18.62], [1.69, 11.86, 18.62], [1.73, 11.87, 21.0], [6.71, 10.17, 21.09], [0.1, 10.01, 23.49], [1.73, 11.97, 23.23], [5.08, 1.69, 6.68], [3.39, 13.55, 6.71], [3.39, 13.56, 9.04], [5.08, 1.69, 9.05], [5.08, 1.69, 11.43], [3.39, 13.56, 11.43], [3.39, -0.0, 13.83], [5.08, 1.69, 13.83], [5.08, 1.69, 16.23], [3.39, 13.56, 16.23], [3.39, 13.56, 18.62], [5.08, 1.69, 18.62], [5.04, 1.67, 21.0], [3.39, 0.02, 20.98], [3.38, 0.08, 24.0], [5.02, 1.64, 23.25], [5.08, 5.08, 6.68], [3.39, 3.39, 6.71], [3.39, 3.39, 9.04], [5.08, 5.08, 9.05], [5.08, 5.08, 11.43], [3.39, 3.39, 11.43], [3.39, 3.39, 13.83], [5.08, 5.08, 13.83], [5.08, 5.08, 16.23], [3.39, 3.39, 16.23], [3.39, 3.39, 18.62], [5.08, 5.08, 18.62], [5.15, 5.11, 21.01], [3.32, 3.41, 21.13], [3.63, 3.47, 23.51], [5.2, 5.14, 23.27], [5.08, 8.47, 6.68], [3.39, 6.78, 6.71], [3.39, 6.78, 9.04], [5.08, 8.47, 9.05], [5.08, 8.47, 11.43], [3.39, 6.78, 11.43], [3.39, 6.78, 13.83], [5.08, 8.47, 13.83], [5.08, 8.47, 16.23], [3.39, 6.78, 16.23], [3.39, 6.78, 18.62], [5.08, 8.47, 18.62], [5.11, 8.48, 20.99], [3.4, 6.77, 21.01], [3.45, 6.9, 23.27], [4.9, 8.59, 23.81], [5.08, 11.86, 6.68], [3.39, 10.16, 6.71], [3.39, 10.17, 9.04], [5.08, 11.86, 9.05], [5.08, 11.86, 11.43], [3.39, 10.17, 11.43], [3.39, 10.17, 13.83], [5.08, 11.86, 13.83], [5.08, 11.86, 16.23], [3.39, 10.17, 16.23], [3.39, 10.17, 18.62], [5.08, 11.86, 18.62], [5.05, 11.85, 20.98], [3.44, 10.17, 21.09], [3.21, 10.3, 23.58], [5.24, 11.77, 23.87], [2.95, 9.52, 36.52], [2.97, 7.82, 36.27], [0.98, 8.81, 35.66], [5.65, 9.86, 35.43], [5.61, 8.19, 34.94], [3.58, 9.2, 34.29], [1.49, 10.25, 33.85], [1.49, 8.56, 33.38], [6.2, 9.59, 32.94], [2.8, 7.9, 32.44], [2.77, 6.22, 31.97], [2.06, 9.97, 31.51], [6.77, 11.0, 31.03], [6.74, 9.33, 30.55], [3.32, 7.65, 30.07], [1.25, 8.68, 29.6], [1.23, 7.0, 29.15], [0.52, 10.73, 28.62], [3.9, 9.05, 28.14], [5.24, 10.08, 27.65], [1.81, 8.39, 27.28], [6.57, 9.43, 26.52], [6.54, 7.72, 26.39], [4.53, 8.65, 25.86], [4.31, 12.23, 36.52], [4.32, 10.53, 36.27], [2.34, 11.52, 35.66], [0.23, 12.58, 35.43], [0.19, 10.9, 34.94], [4.94, 11.92, 34.29], [2.85, 12.96, 33.85], [2.84, 11.27, 33.38], [0.78, 12.3, 32.94], [4.15, 10.62, 32.44], [4.13, 8.93, 31.97], [3.41, 12.68, 31.51], [1.35, 0.15, 31.04], [1.31, 12.03, 30.55], [4.67, 10.35, 30.05], [2.61, 11.38, 29.59], [2.59, 9.7, 29.12], [1.88, 13.44, 28.68], [5.25, 11.75, 28.17], [6.6, 12.78, 27.72], [3.15, 11.1, 27.25], [1.13, 12.14, 26.58], [1.1, 10.47, 26.28], [5.73, 11.61, 25.85], [5.66, 1.39, 36.52], [5.68, 13.24, 36.27], [3.69, 0.68, 35.66], [1.59, 1.73, 35.43], [1.54, 0.06, 34.94], [6.3, 1.07, 34.29], [4.2, 2.12, 33.85], [4.2, 0.43, 33.38], [2.14, 1.46, 32.94], [5.51, 13.33, 32.44], [5.48, 11.64, 31.97], [4.77, 1.84, 31.51], [2.71, 2.87, 31.04], [2.67, 1.19, 30.56], [6.03, 13.06, 30.07], [3.97, 0.54, 29.62], [3.94, 12.41, 29.13], [3.25, 2.6, 28.67], [6.62, 0.91, 28.22], [1.19, 1.94, 27.8], [4.55, 0.27, 27.31], [2.56, 1.27, 26.76], [2.46, 13.17, 26.41], [0.51, 0.74, 26.02], [0.24, 4.1, 36.52], [0.26, 2.4, 36.27], [5.05, 3.39, 35.66], [2.94, 4.44, 35.43], [2.9, 2.77, 34.94], [0.87, 3.78, 34.29], [5.56, 4.83, 33.85], [5.55, 3.14, 33.38], [3.49, 4.17, 32.94], [0.09, 2.48, 32.44], [0.06, 0.8, 31.97], [6.12, 4.55, 31.51], [4.06, 5.58, 31.04], [4.03, 3.91, 30.57], [0.61, 2.22, 30.09], [5.32, 3.25, 29.62], [5.3, 1.57, 29.16], [4.59, 5.31, 28.67], [1.19, 3.63, 28.21], [2.53, 4.64, 27.78], [5.9, 2.98, 27.31], [3.91, 3.94, 26.62], [3.84, 2.29, 26.33], [1.79, 3.3, 25.98], [1.59, 6.81, 36.52], [1.61, 5.11, 36.27], [6.41, 6.1, 35.66], [4.3, 7.15, 35.43], [4.26, 5.48, 34.94], [2.23, 6.49, 34.29], [0.14, 7.54, 33.85], [0.13, 5.85, 33.38], [4.85, 6.88, 32.94], [1.44, 5.19, 32.44], [1.42, 3.51, 31.97], [0.7, 7.26, 31.51], [5.42, 8.29, 31.03], [5.38, 6.62, 30.56], [1.96, 4.94, 30.09], [6.67, 5.97, 29.63], [6.65, 4.28, 29.17], [5.94, 8.03, 28.64], [2.54, 6.34, 28.22], [3.88, 7.35, 27.72], [0.44, 5.68, 27.36], [5.22, 6.65, 26.57], [5.19, 4.99, 26.36], [3.04, 5.95, 26.02]], "relaxed_positions_A": [[1.7, 1.69, 6.68], [6.78, 13.55, 6.71], [0.0, 13.56, 9.04], [1.69, 1.69, 9.05], [1.69, 1.69, 11.43], [0.0, 13.56, 11.43], [0.0, 13.56, 13.83], [1.69, 1.69, 13.83], [1.69, 1.69, 16.23], [0.0, 13.56, 16.23], [0.0, 13.56, 18.62], [1.69, 1.69, 18.62], [1.72, 1.68, 20.96], [6.78, 0.0, 20.99], [6.77, 13.43, 23.28], [1.33, 1.73, 24.2], [1.7, 5.08, 6.68], [6.78, 3.39, 6.71], [0.0, 3.39, 9.04], [1.69, 5.08, 9.05], [1.69, 5.08, 11.43], [0.0, 3.39, 11.43], [0.0, 3.39, 13.83], [1.69, 5.08, 13.83], [1.69, 5.08, 16.23], [0.0, 3.39, 16.23], [0.0, 3.39, 18.62], [1.69, 5.08, 18.62], [1.68, 5.1, 20.95], [0.08, 3.37, 21.09], [6.58, 3.3, 23.54], [2.11, 5.02, 24.27], [1.7, 8.47, 6.68], [6.78, 6.78, 6.71], [0.0, 6.78, 9.04], [1.69, 8.47, 9.05], [1.69, 8.47, 11.43], [0.0, 6.78, 11.43], [0.0, 6.78, 13.83], [1.69, 8.47, 13.83], [1.69, 8.47, 16.23], [0.0, 6.78, 16.23], [0.0, 6.78, 18.62], [1.69, 8.47, 18.62], [1.66, 8.47, 21.0], [0.01, 6.76, 20.94], [-0.02, 6.72, 23.97], [1.61, 8.36, 23.21], [1.7, 11.86, 6.68], [6.78, 10.16, 6.71], [0.0, 10.17, 9.04], [1.69, 11.86, 9.05], [1.69, 11.86, 11.43], [0.0, 10.17, 11.43], [0.0, 10.17, 13.83], [1.69, 11.86, 13.83], [1.69, 11.86, 16.23], [0.0, 10.17, 16.23], [0.0, 10.17, 18.62], [1.69, 11.86, 18.62], [1.74, 11.87, 21.01], [6.73, 10.17, 21.06], [0.11, 10.01, 23.5], [1.77, 11.96, 23.22], [5.08, 1.69, 6.68], [3.39, 13.55, 6.71], [3.39, 13.56, 9.04], [5.08, 1.69, 9.05], [5.08, 1.69, 11.43], [3.39, 13.56, 11.43], [3.39, 0.0, 13.83], [5.08, 1.69, 13.83], [5.08, 1.69, 16.23], [3.39, 13.56, 16.23], [3.39, 13.56, 18.62], [5.08, 1.69, 18.62], [5.05, 1.66, 21.01], [3.39, 0.02, 20.94], [3.43, 0.09, 24.01], [5.03, 1.66, 23.23], [5.08, 5.08, 6.68], [3.39, 3.39, 6.71], [3.39, 3.39, 9.04], [5.08, 5.08, 9.05], [5.08, 5.08, 11.43], [3.39, 3.39, 11.43], [3.39, 3.39, 13.83], [5.08, 5.08, 13.83], [5.08, 5.08, 16.23], [3.39, 3.39, 16.23], [3.39, 3.39, 18.62], [5.08, 5.08, 18.62], [5.14, 5.11, 21.01], [3.33, 3.41, 21.1], [3.64, 3.47, 23.5], [5.19, 5.12, 23.23], [5.08, 8.47, 6.68], [3.39, 6.78, 6.71], [3.39, 6.78, 9.04], [5.08, 8.47, 9.05], [5.08, 8.47, 11.43], [3.39, 6.78, 11.43], [3.39, 6.78, 13.83], [5.08, 8.47, 13.83], [5.08, 8.47, 16.23], [3.39, 6.78, 16.23], [3.39, 6.78, 18.62], [5.08, 8.47, 18.62], [5.11, 8.48, 21.03], [3.39, 6.77, 20.99], [3.4, 6.9, 23.28], [4.92, 8.56, 23.73], [5.08, 11.86, 6.68], [3.39, 10.16, 6.71], [3.39, 10.17, 9.04], [5.08, 11.86, 9.05], [5.08, 11.86, 11.43], [3.39, 10.17, 11.43], [3.39, 10.17, 13.83], [5.08, 11.86, 13.83], [5.08, 11.86, 16.23], [3.39, 10.17, 16.23], [3.39, 10.17, 18.62], [5.08, 11.86, 18.62], [5.05, 11.85, 21.01], [3.44, 10.17, 21.05], [3.24, 10.3, 23.57], [5.26, 11.76, 23.82], [2.91, 9.55, 36.56], [2.93, 7.84, 36.31], [0.94, 8.83, 35.69], [5.61, 9.89, 35.46], [5.57, 8.21, 34.98], [3.54, 9.23, 34.33], [1.45, 10.27, 33.89], [1.45, 8.58, 33.42], [6.16, 9.61, 32.98], [2.76, 7.93, 32.47], [2.73, 6.24, 32.01], [2.02, 9.99, 31.55], [6.74, 11.02, 31.06], [6.71, 9.34, 30.57], [3.3, 7.67, 30.11], [1.24, 8.69, 29.62], [1.22, 7.01, 29.17], [0.51, 10.74, 28.66], [3.89, 9.05, 28.15], [5.23, 10.08, 27.66], [1.81, 8.4, 27.28], [6.59, 9.42, 26.51], [6.55, 7.71, 26.4], [4.55, 8.66, 25.87], [4.26, 12.26, 36.56], [4.28, 10.55, 36.31], [2.3, 11.54, 35.69], [0.19, 12.6, 35.46], [0.15, 10.93, 34.98], [4.9, 11.94, 34.33], [2.81, 12.99, 33.89], [2.8, 11.29, 33.42], [0.74, 12.32, 32.98], [4.11, 10.64, 32.47], [4.09, 8.96, 32.01], [3.37, 12.7, 31.55], [1.32, 0.17, 31.07], [1.29, 12.04, 30.58], [4.65, 10.37, 30.09], [2.6, 11.39, 29.61], [2.58, 9.71, 29.12], [1.87, 13.44, 28.71], [5.24, 11.76, 28.18], [6.61, 12.78, 27.72], [3.15, 11.1, 27.27], [1.15, 12.13, 26.44], [1.12, 10.46, 26.29], [5.75, 11.58, 25.86], [5.62, 1.41, 36.56], [5.64, 13.26, 36.31], [3.65, 0.7, 35.69], [1.55, 1.75, 35.46], [1.5, 0.08, 34.98], [6.26, 1.09, 34.33], [4.16, 2.14, 33.89], [4.16, 0.45, 33.42], [2.1, 1.48, 32.98], [5.47, 13.35, 32.47], [5.44, 11.67, 32.01], [4.73, 1.86, 31.55], [2.68, 2.88, 31.07], [2.65, 1.2, 30.59], [6.01, 13.07, 30.12], [3.96, 0.54, 29.65], [3.93, 12.41, 29.15], [3.24, 2.61, 28.71], [6.61, 0.91, 28.24], [1.18, 1.94, 27.8], [4.55, 0.27, 27.34], [2.57, 1.27, 26.76], [2.47, 13.17, 26.42], [0.51, 0.74, 26.04], [0.2, 4.12, 36.56], [0.21, 2.42, 36.31], [5.01, 3.41, 35.69], [2.9, 4.46, 35.46], [2.86, 2.79, 34.98], [0.83, 3.8, 34.33], [5.52, 4.85, 33.89], [5.51, 3.16, 33.42], [3.45, 4.19, 32.98], [0.05, 2.5, 32.47], [0.02, 0.82, 32.01], [6.08, 4.57, 31.55], [4.03, 5.6, 31.07], [4.0, 3.92, 30.6], [0.59, 2.23, 30.12], [5.31, 3.26, 29.66], [5.29, 1.57, 29.18], [4.58, 5.31, 28.71], [1.18, 3.63, 28.23], [2.53, 4.65, 27.78], [5.88, 2.99, 27.35], [3.93, 3.93, 26.6], [3.86, 2.28, 26.33], [1.8, 3.3, 25.98], [1.55, 6.83, 36.56], [1.57, 5.13, 36.31], [6.37, 6.12, 35.69], [4.26, 7.18, 35.46], [4.21, 5.5, 34.98], [2.19, 6.52, 34.33], [0.1, 7.56, 33.89], [0.09, 5.87, 33.42], [4.81, 6.9, 32.98], [1.4, 5.22, 32.47], [1.38, 3.53, 32.01], [0.66, 7.28, 31.55], [5.39, 8.31, 31.06], [5.36, 6.63, 30.59], [1.94, 4.95, 30.12], [6.66, 5.98, 29.64], [6.65, 4.28, 29.19], [5.93, 8.04, 28.68], [2.54, 6.35, 28.23], [3.89, 7.35, 27.72], [0.43, 5.68, 27.4], [5.24, 6.64, 26.54], [5.22, 4.98, 26.37], [3.07, 5.92, 26.03]], "largest_force_eV_per_A": 0.051}, "notes_on_the_results": {"warnings": ["The slab of CaO carries a field, by which its levels are put 0.13 eV lower at the interface than in its middle. The values are less sure for that."]}, "run_times": ["structure search with the learned potential PET-MAD and D3 (248 atoms): 468 s on 16 vCPUs (AMD EPYC).", "r²SCAN+rVV10 potentials and edges of a bulk crystal in our DFT code (2 atoms): 4 s on 16 vCPUs (AMD EPYC).", "HSE06 band edges of a bulk crystal in our DFT code (2 atoms): 9 s on 16 vCPUs (AMD EPYC).", "r²SCAN+rVV10 relaxation of a slab in our DFT code (248 atoms): 5,401 s on 16 vCPUs (Intel Xeon).", "r²SCAN+rVV10 single point of a slab in our DFT code, 2 runs (248 atoms): 390 to 477 s each on 60 vCPUs (AMD EPYC).", "r²SCAN+rVV10 relaxation of a slab in our DFT code, 4 runs (120 to 248 atoms): 105 to 4,125 s each on 16 vCPUs (AMD EPYC, Intel Xeon).", "r²SCAN+rVV10 single point of a slab in our DFT code, 3 runs (120 to 128 atoms): 68 to 147 s each on 16 vCPUs (AMD EPYC)."]}